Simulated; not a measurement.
{"formula": "Ba4As2O", "space_group": "I4mm", "property": "infrared spectrum", "method": {"name": "r²SCAN+rVV10, from the harmonic vibrations at Γ and the Born charges, with the response to a field in r²SCAN", "program": "dft", "known_error": "In our tests of r²SCAN on 200 measured infrared and Raman lines of 41 crystals, half of the frequencies were within 1.6% and nine in ten within 7%, soft ones worst, but no intensity was compared with a measurement."}, "notes": ["By symmetry, the optical modes are B1, seen in Raman spectra alone; and 5A1 + 6E, seen in both Raman and infrared spectra.", "Only a few kinds of bond are examined in naming a mode's motion, so it may also stretch others.", "The lines are at their harmonic, transverse frequencies. Stability away from Γ wasn't calculated. Intensities are areas, averaged over directions and for a mole of the formula as it's written. A relative one has the largest as 100, and is null where symmetry forbids the line. Brackets give the direction of the field that is absorbed. Only the main shares of the kinetic energy are given."], "caution": "The crystal's structure or ground state is in some doubt; see the notes after the results.", "values": {"infrared_active_lines": 11, "strongest_line_cm-1": 259, "its_intensity_km_per_mol": 1346, "total_intensity_km_per_mol": 3477, "highest_polar_longitudinal_frequency_cm-1": 302, "lines": [{"frequency_cm-1": 34, "symmetry": "E (⊥ c)", "relative_intensity": 13, "raman_active": true, "kinetic_energy": "Ba 86%"}, {"frequency_cm-1": 49, "symmetry": "B1", "relative_intensity": null, "raman_active": true, "kinetic_energy": "Ba 100%"}, {"frequency_cm-1": 61, "symmetry": "E (⊥ c)", "relative_intensity": 0, "raman_active": true, "kinetic_energy": "Ba 96%"}, {"frequency_cm-1": 77, "symmetry": "E (⊥ c)", "relative_intensity": 52, "raman_active": true, "kinetic_energy": "As 66%, Ba 34%"}, {"frequency_cm-1": 81, "symmetry": "E (⊥ c)", "relative_intensity": 15, "raman_active": true, "kinetic_energy": "As 90%"}, {"frequency_cm-1": 84, "symmetry": "A1 (∥ c)", "relative_intensity": 3, "raman_active": true, "kinetic_energy": "Ba 87%"}, {"frequency_cm-1": 106, "symmetry": "E (⊥ c)", "relative_intensity": 5, "raman_active": true, "kinetic_energy": "Ba 86%"}, {"frequency_cm-1": 116, "symmetry": "A1 (∥ c)", "relative_intensity": 12, "raman_active": true, "kinetic_energy": "Ba 73%, As 27%"}, {"frequency_cm-1": 120, "symmetry": "A1 (∥ c)", "relative_intensity": 33, "raman_active": true, "kinetic_energy": "As 53%, Ba 45%"}, {"frequency_cm-1": 150, "symmetry": "A1 (∥ c)", "relative_intensity": 3, "raman_active": true, "kinetic_energy": "As 92%"}, {"frequency_cm-1": 215, "symmetry": "A1 (∥ c)", "relative_intensity": 23, "raman_active": true, "kinetic_energy": "O 86%", "motion": "stretches Ba–O"}, {"frequency_cm-1": 259, "symmetry": "E (⊥ c)", "relative_intensity": 100, "raman_active": true, "kinetic_energy": "O 88%", "motion": "stretches Ba–O"}]}, "structure": {"cell": {"a": 5.103, "c": 17.462}, "sites": [["Ba", "2a", 0, 0, 0], ["Ba", "2a", 0, 0, 0.354], ["Ba", "4b", 0, 0.5, 0.1724], ["As", "2a", 0, 0, 0.5366], ["As", "2a", 0, 0, 0.8075], ["O", "2a", 0, 0, 0.1531]], "relaxed_in": "r²SCAN+rVV10", "starting_structure": "a guess, made by putting other elements into another crystal's structure, and relaxing or resizing it with learned potentials"}, "ground_state": {"method": "r²SCAN+rVV10", "program": "dft", "energy_above_hull_meV_per_atom": 0, "magnetic_order": "none"}, "notes_on_the_results": {"notes": ["The Born charges, as means over directions and each element's atoms, are 2.61 for Ba, −3.62 for As and −3.19 for O.", "The remaining notes are on the crystal's structure and ground state.", "At its size, the gap in r²SCAN+rVV10 is typically 20 to 40% too narrow, by our tests, and can be under half the real one."]}, "run_times": {"this_property": ["r²SCAN+rVV10 finite-difference Γ-point phonons with their ground state, 2 runs (7 atoms): 44 s (100 k-points) and 92 s (392 k-points) on 16 vCPUs (AMD EPYC).", "r²SCAN DFPT permittivity and Born charges with their ground state (7 atoms, 100 k-points, further k-points of its own for the field's response): 31 s on 16 vCPUs (AMD EPYC).", "Together these used 45 vCPU-minutes."]}}